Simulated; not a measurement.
{"material": "Pm-3m TbMg(100) on Pbam PbZrO₃(001)", "family": "metals on semiconductors and insulators", "design": {"substrate": "PbZrO3", "film": "TbMg", "fit": 1}, "method": "One abrupt interface between two stoichiometric slabs in vacuum, at 0 K, with the film strained to the substrate. Indices are on the axes of each space group's standard setting. Each crystal was relaxed beforehand in r²SCAN+rVV10 in VASP. The learned potential PET-MAD ranked its faces and endings, and with D3 chose the arrangement, and but for magnetic metals and some other magnets set the film's thinning and inner displacements and each slab's far face, which DFT holds as they are. r²SCAN+rVV10 in our DFT code (PAW, 480 eV, dipole correction) relaxed up to 6 Å on each side of the interface, and the same atoms of each slab alone, for up to three pairs of endings. The values are those of the pair with the highest work of separation less the cost of its two cuts, which is the potential's less what the bare slabs gain in DFT. Band edges are those of the unstrained bulk crystals in HSE06, plus any spin–orbit shift from r²SCAN in VASP, lined up by the atoms' potentials in each slab's middle, and followed to the interface along any field there.", "check_against_measurements": {"summary": "The barriers were compared with published measurements on 249 pairs, whatever face was measured and with a pair's two barriers related by its measured gap, and were 0.45 eV off for electrons and 0.53 for holes (root mean square), with the largest misses on wide gaps. Their differences between two substrates under one metal beat predicting none, though for electrons only narrowly without the gaps of over 5 eV, but those between two metals on one substrate didn't: they were 0.44 eV off against 0.38, though 70% of those measured at 0.2 eV or more had the right sign. The works were compared with those of 62 pairs, mostly from liquid drops on ceramics or glass and then raised by 28% (the median by which the solid metals' calculated surface energies exceed their liquids' measured surface tensions), and were 0.76 J/m² too high on average, most of all on nitrides, SiC and diamond, and their differences were worse than predicting none (1.04 against 0.54 J/m²). The dipole is unchecked. Where two metals' barriers were calculated to differ by 0.65 eV or more, the measured difference was typically a third of that, so a ranking of metals is the calculation's, and may not hold in real contacts. The 25 electron barriers that were calculated at 0.6 eV or less, with 1.5 eV or more for holes, were 0.5 eV too low on average. About a fifth of the library was added after this comparison: most of its magnets, ordered alloys and semimetals, every crystal of over 24 atoms, and those with Pr, Nd or a noble gas. Eleven electron barriers with those metals, seven of them Cr's, were then 0.77 eV off, or 0.43 without Cr on BN, which was 2.2 eV too low. Three more were stopped unfinished.", "properties": {"electron barrier": {"bar": "missed, with an error in a change of substrate of 0.63 eV, against a bar of 0.40 and 1.31 for predicting no change", "least_change_taken_as_resolved": "0.65 eV"}, "hole barrier": {"bar": "missed, with an error in a change of substrate of 0.80 eV, against a bar of 0.40 and 1.71 for predicting no change", "least_change_taken_as_resolved": "0.8 eV"}}, "failed": {"a barrier's change between two metals on one substrate": "an error of 0.44 eV, against a bar of 0.40 and 0.38 for predicting no change", "work of separation": "an error in a change of 1.04 J/m², against a bar of 0.45 and 0.54 for predicting no change"}}, "known_limit": "Against measurements of liquid metals on crystals with a gap, this method's works of separation did worse than predicting no change. They are those of ideal, clean faces, and can be many times the measured ones, above all on diamond, SiC and nitrides. Where our DFT code holds a lanthanide's 4f shell in the core, it uses pslibrary's PAW files with an added f projector. That projector was set by agreement with VASP, so a repeat in VASP isn't wholly independent.", "warnings": ["The 4f electrons of Tb are held in the core, as for a trivalent atom, by pslibrary's PAW files with an added f projector that was set by agreement with VASP.", "Only those faces of PbZrO₃ that have small cells were tried, so it may have one of lower energy.", "Nothing tests how far the two crystals would react in time, or whether this interface could be grown. Other faces, endings or oxygen contents can give very different values."], "substrate": {"formula": "PbZrO3", "space_group": "Pbam", "lattice_lengths_A": [5.88, 11.804, 8.193], "face": "(001)", "cells_in_the_ending": 1, "outer_planes_before_relaxing": "O₄, Zr₄O₄ at 0.5 Å, Pb₄O₄ at 2.4 Å", "on_the_relaxed_bare_face": "each element's outermost atom lies at a depth of 0.0 Å for O, 0.6 Å for Zr and 1.9 Å for Pb", "hse06_gap_eV": 3.53, "r2scan_rvv10_gap_without_spin_orbit_coupling_eV": 3.12, "spin_orbit_coupling_included": true, "bare_ionisation_energy_eV": 5.9, "bare_electron_affinity_eV": 2.37}, "film": {"formula": "TbMg", "space_group": "Pm-3m", "lattice_lengths_A": [3.788, 3.788, 3.788], "face": "(100)", "cells_in_the_ending": 1, "outer_planes_before_relaxing": "Tb, Mg at 1.9 Å", "on_the_relaxed_bare_face": "each element's outermost atom lies at a depth of 0.0 Å for Tb and 1.8 Å for Mg", "note": "The lattice lengths are the unstrained crystal's, and the bare levels the strained film's.", "bare_work_function_eV": 2.91}, "fit": "10 cells of TbMg(100) on 2 of PbZrO₃(001), with [03-1] along [100], in 138.8 Å² and 320 atoms; the film is strained by −1.5% and −1.8% in the plane and +2.2% along its normal", "values": {"electron_barrier_eV": 0.27, "hole_barrier_eV": 3.26, "work_of_separation_J_per_m2": 2.04, "shortest_distance_across_A": 2.2, "interface_dipole_eV": 0.27}, "standard_errors": {"work_of_separation_J_per_m2": 0.01, "electron_barrier_eV": 0.15, "hole_barrier_eV": 0.15, "interface_dipole_eV": 0.12, "shortest_distance_across_A": 0.01}, "definitions": {"electron_barrier_eV": "The substrate's conduction edge less the Fermi level.", "hole_barrier_eV": "The Fermi level less the substrate's valence edge.", "work_of_separation_J_per_m2": "The energy to part the interface into two relaxed slabs, with the film still strained.", "shortest_distance_across_A": "The shortest distance between an atom of the substrate and one of the film.", "interface_dipole_eV": "How far joining raises the film's levels against the substrate's, from where a common vacuum level puts them.", "standard_errors": "Rough allowances for tied endings, a field in a slab, charge in r²SCAN's bands or a semimetal's gap on the k-mesh. They aren't statistical, and leave out the method's own error."}, "search": ["the learned potential PET-MAD, with D3's dispersion, relaxed 48 placings of 6 pairs of endings, and has a work of separation of 1.95 J/m² for this one", "PbZrO₃ ends, before relaxing and in one cell of its face, in O₄, Zr₄O₄ at 0.5 Å, Pb₄O₄ at 2.4 Å", "TbMg ends, before relaxing and in one cell of its face, in Tb, Mg at 1.9 Å", "the potential has no spin, and was given Y in place of Tb"], "other_endings": ["in the same DFT with PbZrO₃ ending in Zr₄O₄, O₄ at 0.5 Å, Pb₄O₄ at 2.3 Å, which ranks 0.02 J/m² behind: electron barrier −0.04 eV, hole barrier 3.57 eV, dipole +0.52 eV and work of separation 2.01 J/m², with a bare ionisation energy of 5.96 eV for PbZrO₃ and Tb–O nearest across (its joined cell's furthest atom, of Tb, moved 0.93 Å; less sure, for charge in r²SCAN's own bands and a negative barrier)", "in the same DFT with TbMg ending in Mg, Tb at 1.9 Å, which ranks 1.06 J/m² behind: electron barrier −0.05 eV, hole barrier 3.59 eV, dipole +1.24 eV and work of separation 0.98 J/m², with a bare work function of 3.55 eV for TbMg and Mg–O nearest across (its joined cell's furthest atom, of Mg, moved 0.88 Å; less sure, for charge in r²SCAN's own bands and a negative barrier)", "another pair of endings ties with the first, in this ranking or in the potential's alone, so its values could have come first"], "bonding": "shortest distance across 2.20 Å (Tb–O, the film's atom first); contacts within 1.17 times their covalent radii and 0.7 Å of both atoms' shortest: Tb–O 13.7 per nm² at 2.20–2.40 Å", "structure": {"cell_A": [[11.761, 0.0, 0.0], [0.0, 11.804, 0.0], [0.0, 0.0, 53.76]], "symbols": "Pb Pb Pb Pb O O O O O O O O Zr Zr Zr Zr O O O O Pb Pb Pb Pb O O O O O O O O Zr Zr Zr Zr O O O O Pb Pb Pb Pb O O O O O O O O Zr Zr Zr Zr O O O O Pb Pb Pb Pb O O O O O O O O Zr Zr Zr Zr O O O O Pb Pb Pb Pb O O O O O O O O Zr Zr Zr Zr O O O O Pb Pb Pb Pb O O O O O O O O Zr Zr Zr Zr O O O O Pb Pb Pb Pb O O O O O O O O Zr Zr Zr Zr O O O O Pb Pb Pb Pb O O O O O O O O Zr Zr Zr Zr O O O O Pb Pb Pb Pb O O O O O O O O Zr Zr Zr Zr O O O O Pb Pb Pb Pb O O O O O O O O Zr Zr Zr Zr O O O O Pb Pb Pb Pb O O O O O O O O Zr Zr Zr Zr O O O O Pb Pb Pb Pb O O O O O O O O Zr Zr Zr Zr O O O O Mg Tb Mg Tb Mg Tb Mg Tb Mg Tb Mg Tb Mg Tb Mg Tb Mg Tb Mg Tb Mg Tb Mg Tb Mg Tb Mg Tb Mg Tb Mg Tb Mg Tb Mg Tb Mg Tb Mg Tb Mg Tb Mg Tb Mg Tb Mg Tb Mg Tb Mg Tb Mg Tb Mg Tb Mg Tb Mg Tb Mg Tb Mg Tb Mg Tb Mg Tb Mg Tb Mg Tb Mg Tb Mg Tb Mg Tb Mg Tb", "substrate_atoms": 240, "positions_from_the_learned_potential_A": [[0.82, 1.59, 7.46], [4.79, 10.03, 7.8], [3.76, 4.32, 7.46], [1.85, 7.67, 7.8], [1.24, 9.85, 7.76], [4.61, 2.26, 7.93], [4.18, 7.85, 7.76], [1.67, 3.64, 7.93], [0.28, 0.32, 9.35], [3.23, 5.58, 9.36], [0.26, 6.09, 9.6], [3.19, 11.62, 9.59], [4.49, 7.27, 9.73], [1.43, 4.41, 9.86], [4.36, 1.49, 9.86], [1.54, 10.44, 9.73], [5.47, 9.19, 9.87], [0.03, 3.01, 10.37], [2.97, 2.89, 10.37], [2.53, 8.52, 9.87], [1.24, 1.54, 11.85], [4.63, 10.25, 11.86], [4.18, 4.36, 11.85], [1.69, 7.46, 11.86], [1.18, 10.56, 11.79], [4.71, 1.02, 11.87], [4.12, 7.15, 11.79], [1.77, 4.88, 11.87], [0.18, 2.82, 13.63], [5.7, 8.99, 13.63], [2.76, 8.72, 13.63], [3.12, 3.09, 13.63], [1.42, 4.43, 13.9], [4.46, 7.37, 13.9], [1.52, 10.34, 13.9], [4.36, 1.47, 13.9], [0.0, 5.9, 14.08], [2.94, 0.0, 14.08], [0.0, 0.0, 14.29], [2.94, 5.9, 14.29], [1.19, 1.45, 15.95], [4.69, 10.35, 15.95], [4.13, 4.45, 15.95], [1.75, 7.35, 15.95], [1.32, 9.95, 15.95], [4.56, 1.86, 15.95], [4.26, 7.76, 15.95], [1.62, 4.04, 15.95], [0.0, 0.0, 17.6], [2.94, 5.9, 17.6], [0.0, 5.9, 17.81], [2.94, 0.0, 17.81], [4.46, 7.37, 17.99], [1.42, 4.43, 17.99], [4.36, 1.47, 17.99], [1.52, 10.34, 17.99], [5.7, 8.99, 18.26], [0.18, 2.82, 18.26], [3.12, 3.09, 18.26], [2.76, 8.72, 18.26], [1.23, 1.52, 20.04], [4.65, 10.28, 20.04], [4.17, 4.38, 20.04], [1.71, 7.42, 20.04], [1.18, 10.69, 20.04], [4.7, 1.11, 20.04], [4.12, 7.01, 20.04], [1.76, 4.79, 20.04], [0.18, 2.82, 21.83], [5.7, 8.99, 21.83], [2.76, 8.72, 21.83], [3.12, 3.09, 21.83], [1.42, 4.43, 22.09], [4.46, 7.37, 22.09], [1.52, 10.34, 22.09], [4.36, 1.47, 22.09], [0.0, 5.9, 22.27], [2.94, 0.0, 22.27], [0.0, 0.0, 22.48], [2.94, 5.9, 22.48], [1.19, 1.45, 24.14], [4.69, 10.35, 24.14], [4.13, 4.45, 24.14], [1.75, 7.35, 24.14], [1.32, 9.95, 24.14], [4.56, 1.86, 24.14], [4.26, 7.76, 24.14], [1.62, 4.04, 24.14], [0.0, 0.0, 25.8], [2.94, 5.9, 25.8], [11.69, 5.86, 26.15], [2.98, 11.78, 26.09], [4.44, 7.38, 26.18], [1.42, 4.41, 26.17], [4.36, 1.52, 26.15], [1.52, 10.34, 26.14], [5.69, 8.97, 26.45], [0.16, 2.81, 26.5], [3.09, 3.08, 26.44], [2.79, 8.75, 26.51], [1.17, 1.52, 28.32], [4.54, 10.44, 28.04], [4.1, 4.49, 28.2], [1.71, 7.43, 28.22], [1.19, 10.79, 28.2], [4.75, 1.06, 28.17], [4.17, 6.95, 28.31], [1.72, 4.73, 28.26], [11.63, 2.88, 30.59], [5.64, 8.79, 30.67], [2.8, 8.57, 30.24], [2.99, 3.25, 30.3], [1.05, 4.54, 30.28], [4.41, 7.08, 30.44], [1.78, 10.35, 30.18], [4.36, 1.78, 30.1], [11.64, 6.15, 30.79], [3.11, 0.08, 30.43], [0.04, 11.56, 30.67], [2.7, 5.89, 30.83], [6.7, 1.59, 7.46], [10.67, 10.03, 7.8], [9.64, 4.32, 7.46], [7.73, 7.67, 7.8], [7.12, 9.85, 7.76], [10.49, 2.26, 7.93], [10.07, 7.85, 7.76], [7.55, 3.64, 7.93], [6.16, 0.32, 9.35], [9.11, 5.58, 9.36], [6.14, 6.09, 9.6], [9.07, 11.62, 9.59], [10.37, 7.27, 9.73], [7.31, 4.41, 9.86], [10.24, 1.49, 9.86], [7.42, 10.44, 9.73], [11.35, 9.19, 9.87], [5.91, 3.01, 10.37], [8.85, 2.89, 10.37], [8.41, 8.52, 9.87], [7.12, 1.54, 11.85], [10.51, 10.25, 11.86], [10.06, 4.36, 11.85], [7.57, 7.46, 11.86], [7.06, 10.56, 11.79], [10.59, 1.02, 11.87], [10.0, 7.15, 11.79], [7.65, 4.88, 11.87], [6.06, 2.82, 13.63], [11.58, 8.99, 13.63], [8.64, 8.72, 13.63], [9.0, 3.09, 13.63], [7.3, 4.43, 13.9], [10.34, 7.37, 13.9], [7.4, 10.34, 13.9], [10.24, 1.47, 13.9], [5.88, 5.9, 14.08], [8.82, 0.0, 14.08], [5.88, 0.0, 14.29], [8.82, 5.9, 14.29], [7.07, 1.45, 15.95], [10.57, 10.35, 15.95], [10.01, 4.45, 15.95], [7.63, 7.35, 15.95], [7.2, 9.95, 15.95], [10.44, 1.86, 15.95], [10.14, 7.76, 15.95], [7.5, 4.04, 15.95], [5.88, 0.0, 17.6], [8.82, 5.9, 17.6], [5.88, 5.9, 17.81], [8.82, 0.0, 17.81], [10.34, 7.37, 17.99], [7.3, 4.43, 17.99], [10.24, 1.47, 17.99], [7.4, 10.34, 17.99], [11.58, 8.99, 18.26], [6.06, 2.82, 18.26], [9.0, 3.09, 18.26], [8.64, 8.72, 18.26], [7.11, 1.52, 20.04], [10.53, 10.28, 20.04], [10.05, 4.38, 20.04], [7.59, 7.42, 20.04], [7.06, 10.69, 20.04], [10.59, 1.11, 20.04], [10.0, 7.01, 20.04], [7.64, 4.79, 20.04], [6.06, 2.82, 21.83], [11.58, 8.99, 21.83], [8.64, 8.72, 21.83], [9.0, 3.09, 21.83], [7.3, 4.43, 22.09], [10.34, 7.37, 22.09], [7.4, 10.34, 22.09], [10.24, 1.47, 22.09], [5.88, 5.9, 22.27], [8.82, 0.0, 22.27], [5.88, 0.0, 22.48], [8.82, 5.9, 22.48], [7.07, 1.45, 24.14], [10.57, 10.35, 24.14], [10.01, 4.45, 24.14], [7.63, 7.35, 24.14], [7.2, 9.95, 24.14], [10.44, 1.86, 24.14], [10.14, 7.76, 24.14], [7.5, 4.04, 24.14], [5.88, 0.0, 25.8], [8.82, 5.9, 25.8], [5.92, 5.95, 26.14], [8.86, 11.77, 26.17], [10.33, 7.43, 26.15], [7.31, 4.43, 26.15], [10.26, 1.48, 26.18], [7.38, 10.34, 26.17], [11.62, 8.97, 26.49], [6.06, 2.84, 26.47], [9.0, 3.07, 26.47], [8.61, 8.7, 26.45], [7.18, 1.55, 28.15], [10.59, 10.41, 28.2], [10.16, 4.59, 28.01], [7.48, 7.4, 28.12], [6.97, 10.56, 28.28], [10.62, 1.1, 28.33], [9.91, 7.04, 28.2], [7.7, 4.81, 28.22], [6.18, 2.79, 30.03], [0.17, 8.77, 30.07], [8.74, 9.08, 30.34], [8.78, 2.7, 30.42], [7.63, 4.43, 30.24], [10.23, 7.7, 30.15], [6.96, 10.39, 30.35], [10.21, 1.17, 30.47], [5.91, 5.62, 30.67], [8.57, 11.74, 30.85], [5.76, 0.2, 30.83], [8.95, 5.95, 30.63], [5.35, 2.82, 46.3], [6.53, 5.18, 44.3], [5.35, 2.82, 42.35], [6.53, 5.18, 40.42], [5.35, 2.82, 38.49], [6.46, 5.23, 36.5], [5.39, 2.64, 34.45], [6.31, 5.47, 32.9], [6.53, 11.09, 46.3], [7.7, 1.64, 44.3], [6.53, 11.09, 42.35], [7.7, 1.64, 40.42], [6.53, 11.09, 38.49], [7.66, 1.66, 36.66], [6.74, 11.23, 34.52], [7.26, 1.62, 31.84], [7.7, 7.54, 46.3], [8.88, 9.9, 44.3], [7.7, 7.55, 42.35], [8.88, 9.91, 40.42], [7.7, 7.55, 38.49], [8.95, 9.94, 36.51], [7.91, 7.62, 34.65], [9.09, 9.91, 32.49], [1.82, 1.64, 46.3], [3.0, 4.0, 44.3], [1.82, 1.64, 42.35], [3.0, 4.0, 40.42], [1.82, 1.64, 38.49], [3.07, 4.03, 36.51], [2.05, 1.7, 34.6], [3.23, 4.09, 32.41], [3.0, 9.91, 46.3], [4.17, 0.46, 44.3], [3.0, 9.91, 42.35], [4.17, 0.46, 40.42], [3.0, 9.91, 38.49], [4.19, 0.34, 36.5], [2.76, 9.66, 34.47], [4.08, 0.04, 32.55], [4.17, 6.36, 46.3], [5.35, 8.72, 44.3], [4.18, 6.37, 42.35], [5.35, 8.73, 40.42], [4.17, 6.37, 38.49], [5.36, 8.75, 36.53], [3.87, 6.59, 34.48], [5.57, 8.81, 32.92], [10.06, 0.46, 46.3], [11.23, 2.82, 44.3], [10.06, 0.46, 42.35], [11.23, 2.82, 40.42], [10.05, 0.46, 38.49], [11.25, 2.85, 36.49], [9.75, 0.71, 34.43], [11.54, 2.9, 32.84], [11.23, 8.72, 46.3], [0.64, 11.09, 44.3], [11.23, 8.73, 42.35], [0.65, 11.09, 40.42], [11.23, 8.73, 38.49], [0.58, 11.14, 36.49], [11.29, 8.54, 34.49], [0.41, 11.33, 32.85], [0.65, 5.18, 46.3], [1.82, 7.54, 44.3], [0.65, 5.18, 42.35], [1.82, 7.55, 40.42], [0.65, 5.18, 38.49], [1.78, 7.56, 36.67], [0.87, 5.35, 34.53], [1.42, 7.56, 31.83], [8.88, 4.0, 46.3], [10.05, 6.36, 44.3], [8.88, 4.0, 42.35], [10.05, 6.37, 40.42], [8.88, 4.0, 38.49], [10.06, 6.24, 36.5], [8.64, 3.74, 34.44], [9.97, 5.96, 32.62]], "relaxed_positions_A": [[0.82, 1.59, 7.46], [4.79, 10.03, 7.8], [3.76, 4.32, 7.46], [1.85, 7.67, 7.8], [1.24, 9.85, 7.76], [4.61, 2.26, 7.93], [4.18, 7.85, 7.76], [1.67, 3.64, 7.93], [0.28, 0.32, 9.35], [3.23, 5.58, 9.36], [0.26, 6.09, 9.6], [3.19, 11.62, 9.59], [4.49, 7.27, 9.73], [1.43, 4.41, 9.86], [4.36, 1.49, 9.86], [1.54, 10.44, 9.73], [5.47, 9.19, 9.87], [0.03, 3.01, 10.37], [2.97, 2.89, 10.37], [2.53, 8.52, 9.87], [1.24, 1.54, 11.85], [4.63, 10.25, 11.86], [4.18, 4.36, 11.85], [1.69, 7.46, 11.86], [1.18, 10.56, 11.79], [4.71, 1.02, 11.87], [4.12, 7.15, 11.79], [1.77, 4.88, 11.87], [0.18, 2.82, 13.63], [5.7, 8.99, 13.63], [2.76, 8.72, 13.63], [3.12, 3.09, 13.63], [1.42, 4.43, 13.9], [4.46, 7.37, 13.9], [1.52, 10.34, 13.9], [4.36, 1.47, 13.9], [0.0, 5.9, 14.08], [2.94, 0.0, 14.08], [0.0, 0.0, 14.29], [2.94, 5.9, 14.29], [1.19, 1.45, 15.95], [4.69, 10.35, 15.95], [4.13, 4.45, 15.95], [1.75, 7.35, 15.95], [1.32, 9.95, 15.95], [4.56, 1.86, 15.95], [4.26, 7.76, 15.95], [1.62, 4.04, 15.95], [0.0, 0.0, 17.6], [2.94, 5.9, 17.6], [0.0, 5.9, 17.81], [2.94, 0.0, 17.81], [4.46, 7.37, 17.99], [1.42, 4.43, 17.99], [4.36, 1.47, 17.99], [1.52, 10.34, 17.99], [5.7, 8.99, 18.26], [0.18, 2.82, 18.26], [3.12, 3.09, 18.26], [2.76, 8.72, 18.26], [1.23, 1.52, 20.04], [4.65, 10.28, 20.04], [4.17, 4.38, 20.04], [1.71, 7.42, 20.04], [1.18, 10.69, 20.04], [4.7, 1.11, 20.04], [4.12, 7.01, 20.04], [1.76, 4.79, 20.04], [0.18, 2.82, 21.83], [5.7, 8.99, 21.83], [2.76, 8.72, 21.83], [3.12, 3.09, 21.83], [1.42, 4.43, 22.09], [4.46, 7.37, 22.09], [1.52, 10.34, 22.09], [4.36, 1.47, 22.09], [0.0, 5.9, 22.27], [2.94, 0.0, 22.27], [0.0, 0.0, 22.48], [2.94, 5.9, 22.48], [1.19, 1.45, 24.14], [4.69, 10.35, 24.14], [4.13, 4.45, 24.14], [1.75, 7.35, 24.14], [1.32, 9.95, 24.14], [4.56, 1.86, 24.14], [4.26, 7.76, 24.14], [1.62, 4.04, 24.14], [0.0, 0.0, 25.8], [2.94, 5.9, 25.8], [11.58, 5.73, 26.18], [2.84, 11.94, 26.03], [4.39, 7.41, 26.2], [1.49, 4.43, 26.18], [4.36, 1.49, 26.23], [1.56, 10.34, 26.29], [5.69, 9.02, 26.42], [0.24, 2.75, 26.37], [3.17, 3.18, 26.25], [2.69, 8.61, 26.11], [1.27, 1.63, 28.19], [4.4, 10.09, 28.37], [3.99, 4.16, 28.44], [1.68, 7.73, 28.24], [0.9, 11.06, 28.19], [4.86, 0.79, 28.17], [4.26, 7.55, 28.32], [1.54, 4.24, 28.34], [11.57, 2.94, 30.72], [5.69, 8.56, 30.81], [2.73, 8.43, 30.49], [2.89, 3.14, 30.52], [1.05, 4.54, 30.35], [4.34, 6.91, 30.29], [1.64, 10.23, 29.97], [4.28, 1.67, 29.99], [11.66, 6.17, 30.98], [3.04, -0.06, 30.43], [-0.07, 11.55, 30.73], [2.71, 5.76, 31.01], [6.7, 1.59, 7.46], [10.67, 10.03, 7.8], [9.64, 4.32, 7.46], [7.73, 7.67, 7.8], [7.12, 9.85, 7.76], [10.49, 2.26, 7.93], [10.07, 7.85, 7.76], [7.55, 3.64, 7.93], [6.16, 0.32, 9.35], [9.11, 5.58, 9.36], [6.14, 6.09, 9.6], [9.07, 11.62, 9.59], [10.37, 7.27, 9.73], [7.31, 4.41, 9.86], [10.24, 1.49, 9.86], [7.42, 10.44, 9.73], [11.35, 9.19, 9.87], [5.91, 3.01, 10.37], [8.85, 2.89, 10.37], [8.41, 8.52, 9.87], [7.12, 1.54, 11.85], [10.51, 10.25, 11.86], [10.06, 4.36, 11.85], [7.57, 7.46, 11.86], [7.06, 10.56, 11.79], [10.59, 1.02, 11.87], [10.0, 7.15, 11.79], [7.65, 4.88, 11.87], [6.06, 2.82, 13.63], [11.58, 8.99, 13.63], [8.64, 8.72, 13.63], [9.0, 3.09, 13.63], [7.3, 4.43, 13.9], [10.34, 7.37, 13.9], [7.4, 10.34, 13.9], [10.24, 1.47, 13.9], [5.88, 5.9, 14.08], [8.82, 0.0, 14.08], [5.88, 0.0, 14.29], [8.82, 5.9, 14.29], [7.07, 1.45, 15.95], [10.57, 10.35, 15.95], [10.01, 4.45, 15.95], [7.63, 7.35, 15.95], [7.2, 9.95, 15.95], [10.44, 1.86, 15.95], [10.14, 7.76, 15.95], [7.5, 4.04, 15.95], [5.88, 0.0, 17.6], [8.82, 5.9, 17.6], [5.88, 5.9, 17.81], [8.82, 0.0, 17.81], [10.34, 7.37, 17.99], [7.3, 4.43, 17.99], [10.24, 1.47, 17.99], [7.4, 10.34, 17.99], [11.58, 8.99, 18.26], [6.06, 2.82, 18.26], [9.0, 3.09, 18.26], [8.64, 8.72, 18.26], [7.11, 1.52, 20.04], [10.53, 10.28, 20.04], [10.05, 4.38, 20.04], [7.59, 7.42, 20.04], [7.06, 10.69, 20.04], [10.59, 1.11, 20.04], [10.0, 7.01, 20.04], [7.64, 4.79, 20.04], [6.06, 2.82, 21.83], [11.58, 8.99, 21.83], [8.64, 8.72, 21.83], [9.0, 3.09, 21.83], [7.3, 4.43, 22.09], [10.34, 7.37, 22.09], [7.4, 10.34, 22.09], [10.24, 1.47, 22.09], [5.88, 5.9, 22.27], [8.82, 0.0, 22.27], [5.88, 0.0, 22.48], [8.82, 5.9, 22.48], [7.07, 1.45, 24.14], [10.57, 10.35, 24.14], [10.01, 4.45, 24.14], [7.63, 7.35, 24.14], [7.2, 9.95, 24.14], [10.44, 1.86, 24.14], [10.14, 7.76, 24.14], [7.5, 4.04, 24.14], [5.88, 0.0, 25.8], [8.82, 5.9, 25.8], [6.0, 6.02, 26.18], [8.82, 11.84, 26.04], [10.33, 7.4, 26.16], [7.3, 4.4, 26.16], [10.28, 1.46, 26.15], [7.35, 10.34, 26.2], [11.55, 8.99, 26.52], [6.12, 2.78, 26.43], [9.09, 3.17, 26.38], [8.57, 8.64, 26.37], [7.16, 1.34, 28.12], [10.43, 10.37, 28.19], [10.25, 4.49, 27.93], [7.36, 7.35, 27.93], [7.44, 10.65, 28.25], [10.55, 1.29, 28.33], [9.84, 6.99, 28.2], [7.67, 4.75, 28.24], [6.09, 2.71, 30.19], [-0.07, 8.84, 29.86], [8.71, 8.95, 30.33], [8.72, 2.68, 30.49], [7.56, 4.37, 30.2], [10.18, 7.56, 30.12], [6.82, 10.17, 30.19], [10.24, 1.21, 30.36], [5.89, 5.56, 30.83], [8.63, 11.75, 30.8], [5.76, 0.05, 30.8], [8.94, 5.79, 30.72], [5.32, 2.72, 46.32], [6.5, 5.08, 44.32], [5.32, 2.72, 42.37], [6.5, 5.08, 40.44], [5.32, 2.72, 38.51], [6.46, 5.15, 36.5], [5.37, 2.53, 34.51], [6.34, 5.4, 33.02], [6.5, 10.98, 46.32], [7.67, 1.54, 44.32], [6.5, 10.99, 42.37], [7.67, 1.54, 40.44], [6.5, 10.99, 38.51], [7.63, 1.55, 36.69], [6.7, 11.08, 34.56], [7.25, 1.48, 31.8], [7.68, 7.44, 46.32], [8.85, 9.8, 44.32], [7.68, 7.44, 42.37], [8.85, 9.81, 40.44], [7.67, 7.44, 38.51], [8.92, 9.86, 36.63], [7.95, 7.62, 34.67], [9.09, 10.04, 32.32], [1.8, 1.54, 46.32], [2.97, 3.9, 44.32], [1.8, 1.54, 42.37], [2.97, 3.9, 40.44], [1.79, 1.54, 38.51], [3.04, 3.91, 36.62], [2.09, 1.59, 34.66], [3.22, 4.02, 32.54], [2.97, 9.8, 46.32], [4.15, 0.36, 44.32], [2.97, 9.81, 42.37], [4.15, 0.36, 40.44], [2.97, 9.81, 38.51], [4.17, 0.22, 36.58], [2.81, 9.64, 34.6], [4.11, -0.16, 32.45], [4.15, 6.26, 46.32], [5.32, 8.62, 44.32], [4.15, 6.26, 42.37], [5.32, 8.63, 40.44], [4.15, 6.26, 38.51], [5.36, 8.64, 36.57], [3.84, 6.42, 34.65], [5.48, 8.6, 33.0], [10.03, 0.36, 46.32], [11.2, 2.72, 44.32], [10.03, 0.36, 42.37], [11.2, 2.72, 40.44], [10.03, 0.36, 38.51], [11.24, 2.74, 36.54], [9.75, 0.53, 34.53], [11.49, 2.79, 32.97], [11.2, 8.62, 46.32], [0.62, 10.98, 44.32], [11.21, 8.62, 42.37], [0.62, 10.99, 40.44], [11.2, 8.63, 38.51], [0.56, 11.08, 36.5], [11.15, 8.55, 34.5], [0.46, 11.28, 32.85], [0.62, 5.08, 46.32], [1.79, 7.44, 44.32], [0.62, 5.08, 42.37], [1.79, 7.44, 40.44], [0.62, 5.08, 38.51], [1.7, 7.49, 36.65], [0.86, 5.18, 34.64], [1.57, 7.46, 32.11], [8.85, 3.9, 46.32], [10.03, 6.26, 44.32], [8.85, 3.9, 42.37], [10.03, 6.26, 40.44], [8.85, 3.9, 38.51], [10.03, 6.11, 36.52], [8.64, 3.6, 34.48], [10.02, 5.84, 32.69]], "largest_force_eV_per_A": 0.059}, "run_times": ["structure search with the learned potential PET-MAD and D3 (320 atoms): 1,434 s on 16 vCPUs (AMD EPYC).", "r²SCAN+rVV10 potentials and edges of a bulk crystal in our DFT code (40 atoms): 16 s on 16 vCPUs (Intel Xeon).", "HSE06 band edges of a bulk crystal in our DFT code (40 atoms): 50 s on 60 vCPUs (AMD EPYC).", "r²SCAN+rVV10 relaxation of a slab in our DFT code, 9 runs (80 to 320 atoms): 95 to 4,376 s each on 16 vCPUs (Intel Xeon).", "r²SCAN+rVV10 single point of a slab in our DFT code, 5 runs (240 to 320 atoms): 202 to 785 s each on 60 vCPUs (AMD EPYC, Intel Xeon).", "r²SCAN+rVV10 single point of a slab in our DFT code, 2 runs (80 atoms): 46 to 66 s each on 16 vCPUs (Intel Xeon)."]}